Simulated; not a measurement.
{"property": "segregation of a dopant, solute or vacancy to a planar fault", "host": "MoSi2", "host_structure": "C11b", "fault": "stacking fault on (1 1 0), with a shift of 1/4[1 -1 1]", "guest": "P on a site of Si", "series": ["Guests on sites of Si at the stacking fault on (1 1 0), with a shift of 1/4[1 -1 1] in C11b MoSi2"], "definition": "A segregation energy is that of the cell with the guest at a site, less that with it at the reference, 12.4 Å from the fault's middle. A negative one means that the fault binds the guest.", "method": "r²SCAN, with plane waves and PAW, in a fixed periodic cell of 132 sites, in which the faults lie 25 Å apart and the guest 9.0 Å from its images. The learned potential PET-MAD, which knows no charge, relaxed 15 starts, with the guest or its neighbours pushed off each site. r²SCAN relaxed every atom, from each ideal site, keeping each start's symmetry. The plane waves faded out smoothly about a cutoff of 450 eV, with Gaussian smearing of 0.2 eV, and energies are taken to zero width. It was relaxed on 3×3×1 k-points, and its energy is on 8×8×2. The DFT code's search for lower electronic states ran on each final structure, on the coarser mesh, and included magnetic ones. PBEsol and RPBE repeated the main sites as single points on r²SCAN's structures, at 300 and 300 eV. The structures were scaled by 0.998 for PBEsol and 1.010 for RPBE, which brings the pure host to that functional's own volume. There is no spin–orbit coupling, and no vibration or temperature. Neighbours are listed out to 3.14 Å, or to 1.22 times the nearest one's distance if that is more.", "known_errors": "These segregation energies haven't been checked against measurements. Wider or longer cells, or denser k-meshes, moved the energies of ten substitutional solutes in nonmagnetic elemental metals by 0.005 eV (5%) on average, and at most by 0.02. Larger cells weren't tried in compounds. A search with three times the starts and no symmetry changed one of 13 cases drawn at random, none of them an interstitial, by over 0.01 eV. That was Ni in TiN, by 0.06, which can leave its site in several directions. A metal's expansion is an estimate, corrected by the finer mesh's stress and a guessed stiffness, and can differ by 0.05 Å from its relaxed structure's.", "segregation_energy_on_the_site_nearest_the_fault's_middle_eV": {"r2SCAN": 0.197, "PBEsol": 0.182, "RPBE": 0.179}, "agreement": "The methods agree on the sign. They span 0.018, or 10% of their mean size.", "lowest_site_near_the_fault": {"height_ang": -5.62, "segregation_energy_eV": {"r2SCAN": 0.047, "PBEsol": 0.045, "RPBE": 0.039}}, "sites": [{"height_ang": -1.11, "segregation_energy_eV": {"r2SCAN": 0.197, "PBEsol": 0.182, "RPBE": 0.179}, "r2SCAN": {"without_the_guest": {"neighbours_ang": "1 Si at 2.566, 1 Mo at 2.573, 1 Si at 2.577, 2 Mo at 2.596, 1 Si at 2.603, 1 Mo at 2.606, 2 Si at 2.627, 1 Mo at 2.630", "bader_charge_e": -0.08}, "neighbours_ang": "1 Mo at 2.525, 2 Mo at 2.571, 1 Mo at 2.577, 1 Mo at 2.594, 2 Si at 2.599, 1 Si at 2.647, 2 Si at 2.655", "move_off_the_site_ang": 0.01, "bader_charge_e": -0.78, "segregation_on_the_coarser_mesh_eV": 0.198}}, {"height_ang": -3.36, "segregation_energy_eV": {"r2SCAN": 0.056, "PBEsol": 0.052, "RPBE": 0.046}, "r2SCAN": {"without_the_guest": {"neighbours_ang": "1 Si at 2.572, 2 Mo at 2.595, 1 Mo at 2.601, 1 Si at 2.603, 1 Mo at 2.607, 1 Mo at 2.623, 1 Si at 2.624, 1 Si at 2.629, 1 Si at 2.635", "bader_charge_e": -0.08}, "neighbours_ang": "1 Mo at 2.537, 1 Mo at 2.550, 1 Mo at 2.555, 1 Mo at 2.562, 1 Si at 2.588, 1 Mo at 2.634, 1 Si at 2.652, 1 Si at 2.664, 2 Si at 2.675", "move_off_the_site_ang": 0.04, "bader_charge_e": -0.77, "segregation_on_the_coarser_mesh_eV": 0.055}}, {"height_ang": -5.62, "segregation_energy_eV": {"r2SCAN": 0.047, "PBEsol": 0.045, "RPBE": 0.039}, "r2SCAN": {"without_the_guest": {"neighbours_ang": "1 Si at 2.570, 3 Mo at 2.602, 1 Mo at 2.612, 1 Mo at 2.624, 4 Si at 2.630", "bader_charge_e": -0.07}, "neighbours_ang": "1 Mo at 2.544, 3 Mo at 2.557, 1 Si at 2.581, 1 Mo at 2.639, 4 Si at 2.674", "move_off_the_site_ang": 0.04, "bader_charge_e": -0.75, "segregation_on_the_coarser_mesh_eV": 0.046}}, {"height_ang": -10.15, "segregation_energy_eV": {"r2SCAN": 0.005}, "r2SCAN": {"without_the_guest": {"neighbours_ang": "1 Si at 2.575, 4 Mo at 2.605, 1 Mo at 2.622, 4 Si at 2.628", "bader_charge_e": -0.08}, "neighbours_ang": "2 Mo at 2.552, 2 Mo at 2.558, 1 Si at 2.588, 1 Mo at 2.635, 4 Si at 2.671", "move_off_the_site_ang": 0.04, "bader_charge_e": -0.76, "segregation_on_the_coarser_mesh_eV": 0.005}}, {"height_ang": -12.41, "role": "the reference", "stands_at_eV": 0.0, "r2SCAN": {"without_the_guest": {"neighbours_ang": "1 Si at 2.575, 4 Mo at 2.605, 1 Mo at 2.622, 4 Si at 2.628", "bader_charge_e": -0.08}, "neighbours_ang": "2 Mo at 2.552, 2 Mo at 2.558, 1 Si at 2.587, 1 Mo at 2.635, 4 Si at 2.671", "move_off_the_site_ang": 0.04, "bader_charge_e": -0.76}}], "relaxation_volume_at_the_reference_from_the_cell's_pressure_r2SCAN_ang3": -0.6, "clean_fault_r2SCAN": {"energy_mJ_per_m2": 323, "expansion_along_the_normal_ang": -0.08, "volume_for_each_site_ang3": 13.32}, "perfect_crystal_r2SCAN": {"space_group": "I4/mmm (139)", "unstrained_cell_to_which_the_indices_refer": {"a_ang": 3.202, "b_ang": 3.202, "c_ang": 7.818, "alpha": 90.0, "beta": 90.0, "gamma": 90.0}, "bulk_modulus_at_fixed_shape_and_sites_GPa": 222}, "structures_r2SCAN": {"about": "The atoms are those nearest the guest, in Å from it, with z along the fault's normal.", "cell_ang": [[9.035, 0.0, 0.0], [4.496, 7.837, 0.0], [-2.259, 0.0, 24.824]], "at_a_height_of_-1.11_ang": ["P 0.000 0.000 0.000", "Mo -0.017 1.289 2.171", "Mo 2.216 1.299 -0.007", "Mo -1.125 -0.640 -2.222", "Mo -0.009 -2.577 -0.014", "Mo -2.248 1.295 -0.007", "Si 2.248 -1.305 -0.012", "Si -0.028 -1.316 2.242", "Si 1.135 0.670 -2.295", "Si -0.040 2.653 -0.013", "Si -2.312 -1.307 -0.012", "Si -2.265 -0.009 2.218", "Si 2.270 -0.008 2.218", "Si 1.113 -1.966 -2.273", "Si -1.165 1.968 -2.275", "Si 2.221 2.617 2.205", "Mo 2.242 -2.607 2.198", "Mo -2.262 -2.613 2.201", "Mo 3.375 -0.642 -2.243", "Si -1.118 -3.250 -2.264", "Mo 1.110 3.269 -2.247", "Si -2.299 2.618 2.202", "Si -3.381 0.663 -2.261", "Si -0.008 3.914 2.211", "Si 3.355 1.960 -2.264", "Si 2.253 3.916 -0.011", "Si 4.519 0.002 -0.013", "Si -0.030 -0.005 -4.532", "Si -3.412 -1.959 -2.266", "Mo 1.119 -0.654 4.443"], "at_the_reference": ["P 0.000 0.000 0.000", "Mo -1.069 -0.619 2.232", "Mo -1.070 -0.619 -2.232", "Mo 0.050 -2.557 0.000", "Mo -2.193 1.316 0.000", "Si -2.239 -1.297 0.000", "Mo 2.280 1.321 0.000", "Si 0.043 2.669 0.000", "Si 2.336 -1.292 0.000", "Si 1.191 0.690 -2.289", "Si 1.191 0.690 2.290", "Si -1.107 1.988 2.275", "Si -1.107 1.988 -2.275", "Si 1.173 -1.950 2.275", "Si 1.173 -1.950 -2.275", "Si -1.063 -3.230 2.264", "Si -1.063 -3.230 -2.264", "Si -3.331 0.686 2.264", "Si -3.331 0.686 -2.264", "Mo 1.165 3.288 2.259", "Mo 1.165 3.288 -2.258", "Mo 3.432 -0.626 2.259", "Mo 3.432 -0.626 -2.258", "Si -3.353 -1.942 2.267", "Si -3.353 -1.942 -2.267", "Si -2.216 -3.910 0.000", "Si -4.494 0.024 0.000", "Si 0.028 0.016 4.528", "Si 0.028 0.016 -4.528", "Si 3.412 1.976 2.261"]}, "run_times": ["r²SCAN relaxation of the perfect crystal, in the DFT code (3 atoms): 56 s on 8 vCPUs (AMD EPYC).", "a search of a boundary's structures on the learned potential PET-MAD (33 atoms): 34 s on 16 vCPUs (Intel Xeon).", "r²SCAN relaxation of a fault, with single points of it and of the perfect crystal, in the DFT code (33 atoms): 749 s on 16 vCPUs (AMD EPYC).", "a search of a guest's sites and forms on the learned potential PET-MAD (132 atoms): 38 s on 16 vCPUs (Intel Xeon).", "r²SCAN runs of the wide cell without a guest, in the DFT code, 2 runs (132 atoms): 148 to 306 s each on 16 vCPUs (AMD EPYC).", "r²SCAN relaxation and single point of a guest at one site, in the DFT code, 5 runs (132 atoms): 1,236 to 2,912 s each on 16 vCPUs (AMD EPYC, Intel Xeon, Intel Xeon Platinum 8259CL, Intel Xeon Platinum 8488C).", "PBEsol search for the perfect crystal's volume, in the DFT code (3 atoms): 12 s on 8 vCPUs (AMD EPYC).", "PBEsol single points on r²SCAN's structures, in the DFT code, 4 runs (132 atoms): 258 to 400 s each on 16 vCPUs (AMD EPYC, Intel Xeon 6975P-C).", "RPBE search for the perfect crystal's volume, in the DFT code (3 atoms): 15 s on 8 vCPUs (AMD EPYC).", "RPBE single points on r²SCAN's structures, in the DFT code, 4 runs (132 atoms): 265 to 464 s each on 16 vCPUs (AMD EPYC, AMD EPYC 9755)."]}